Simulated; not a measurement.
{"formula": "LaIrGeSi", "space_group": "Cmcm", "property": "plasma frequency and Fermi velocity", "method": {"name": "r²SCAN", "program": "The DFT code and BoltzTraP2 26.3.1", "known_error": "In our tests on 28 metals, its plasma frequencies missed the measured ones by 13% in the median and were mostly too high, most of all in the magnets Fe and FeSn, at 1.7 and 2.6 times the measured."}, "notes": ["BoltzTraP2 interpolated the bands from 1454 irreducible k-points. The sums over the Fermi surface are at 300 K, without spin–orbit coupling. The plasma frequency is Drude's, unscreened. All electrons are taken to have one mean free path λ, which isn't calculated. Correlations that make electrons heavier are left out."], "structure": {"cell": {"a": 4.335, "b": 17.271, "c": 4.291}, "sites": [["La", "4c", 0, 0.1094, 0.25], ["Ir", "4c", 0, 0.317, 0.25], ["Ge", "4c", 0, 0.4582, 0.25], ["Si", "4c", 0, 0.7499, 0.25]], "relaxed_in": "r²SCAN", "starting_structure": "a guess, made by putting other elements into another crystal's structure, and relaxing or resizing it with learned potentials"}, "values": {"plasma_frequency_eV": 4.59, "rms_fermi_velocity_1e5_m_per_s": 6.03, "resistivity_times_mean_free_path_1e-16_ohm_m2": 14.8, "lowest_plasma_frequency_eV": 2.71, "highest_plasma_frequency_eV": 5.49, "resistivity_times_mean_free_path_along_best_axis_1e-16_ohm_m2": 10.4, "resistivity_times_mean_free_path_along_worst_axis_1e-16_ohm_m2": 38.6}, "ground_state": {"method": "r²SCAN", "program": "dft", "energy_above_hull_meV_per_atom": 0, "magnetic_order": "none"}, "notes_on_the_results": {"notes": ["The plasma frequency is 5.49 eV along c, 5.08 along a and 2.71 along b, with a root mean square of 4.59. On their own k-mesh, these sums have 0.45 states per eV and atom at the Fermi level.", "The resistivity times λ is 10.4 × 10⁻¹⁶ Ω m² along c, 12.4 along a and 38.6 along b, with a harmonic mean of 14.8."]}, "run_times": {"this_property": ["r²SCAN single point with band energies (8 atoms, 270 k-points, bands at 88 k-points): 17 s on 4 vCPUs (AMD EPYC).", "r²SCAN single point with band energies, 6 runs (8 atoms, 270 k-points): from 12 s (bands at 216 k-points) to 32 s (bands at 1,454 k-points) on 16 vCPUs (AMD EPYC), summing to 1.8 min.", "BoltzTraP2, band interpolation and Boltzmann transport, 4 runs (8 atoms, 6 bands): from 5 s (572 irreducible k-points) to 15 s (1,454 irreducible k-points) on 4 vCPUs (Intel Xeon), summing to 33 s.", "Together these used 32 vCPU-minutes."]}}